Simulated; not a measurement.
{"title": "Diffusion of Mg through TiC, as an interstitial", "series": ["Guests in TiC, between the sites", "Mg in conducting carbides, between the sites"], "method": "Plane-wave PAW DFT in our DFT code, in a neutral periodic cell of the ideal crystal, of fixed size, at 0 K, with no zero-point energy or spin–orbit coupling. The learned potential PET-OMat-S 1.0 proposed starting structures, and gives none of the values. r²SCAN relaxed them with quicker settings: a 2×2×2 k-mesh, a smearing of 0.2 eV, coarser grids, larger cores for a host's late metals, and plane waves that fade out around 390 eV. r²SCAN's energies are single points at those structures, on a 6×6×6 mesh (interpolated from a coarser one) with that cutoff at 390 eV and a search for lower electronic and magnetic states, and are extrapolated from a smearing of 0.1 eV to none. PBEsol, RPBE and optB86b-vdW gave single points on the coarse mesh, with spin only where r²SCAN has moments and with those structures stretched to each one's own lattice, and take r²SCAN's correction for the mesh.", "search": "The potential found 10 forms and tried 60 paths between them. r²SCAN then made 14 relaxations, screened the saddles that could matter by single points, and made 1 climbing-image elastic band, from bent starts. No saddle's vibrations were calculated. The search lets the guest push out a host atom that stays near, but adds no other defect to the ideal crystal. This is diffusion through the perfect lattice, while in a real film grain boundaries are often much faster.", "definitions": "The migration barrier is the highest saddle of the lowest path found on which the guest can travel without end, over the defect's lowest form. The highest saddle over the guest's own element is the solution energy plus the barrier. The guest comes from hexagonal close-packed Mg. The host's formation energy takes its carbon from diamond. A relaxation volume is by how much the defect would swell a free crystal, and directions are on the conventional cell's three axes.", "known_errors": "Interstitials' barriers in compounds haven't been checked against measurements. In tests, a final mesh 1.6 times as dense moved 9 barriers by 0.01 eV on average (0.4% of their size, and 0.03 eV at most), and 21 vacancies' formation energies by 0.03 eV on average (1.4% of their size, and 0.13 eV at most). Cells of twice the size moved 14 barriers by 0.09 eV on average (3.0% of their size, and 0.39 eV at most), and 12 vacancies' formation energies by 0.07 eV on average (2.3% of their size, and 0.29 eV at most). VASP in our DFT code's place moved 7 barriers by 0.01 eV on average (0.3% of their size, and 0.02 eV at most), and 4 vacancies' formation energies by 0.01 eV on average (0.3% of their size, and 0.02 eV at most). The search can miss a lower path or form. Of 53 routes that a test searched again, twice as hard and with other potentials, 4 ended with a saddle or a resting form over 0.1 eV lower, and 2 with one that much higher, by up to 23% of the barrier. ", "host": {"name": "TiC", "structure": "rock salt", "space_group": "Fm-3m (225)", "r²SCAN lattice constants, Å": [4.328, 4.328, 4.328], "r²SCAN bulk modulus, GPa": 263, "supercell": "128 sites, at least 12.24 Å from their images", "formation energy, eV per atom": {"r²SCAN": -1.04, "PBEsol": -0.93, "RPBE": -0.88, "optB86b-vdW": -0.97}, "r²SCAN mean Bader charges, e": {"Ti": 1.79, "C": -1.79}, "r²SCAN chemical potentials, in eV from the pure elements'": {"Ti-rich (where C vacancies cost nothing)": {"Ti": -1.29, "C": -0.8}, "C-rich": {"Ti": -2.09, "C": 0.0}}}, "values": {"migration barrier, eV": {"r²SCAN": 1.93, "PBEsol": 2.69, "RPBE": 2.38, "optB86b-vdW": 2.26}, "solution energy, eV": {"r²SCAN": 7.65, "PBEsol": 7.1, "RPBE": 7.02, "optB86b-vdW": 7.29}, "highest saddle over the guest's own element, eV": {"r²SCAN": 9.57, "PBEsol": 9.8, "RPBE": 9.41, "optB86b-vdW": 9.55}, "directions": "That barrier is for travel in all three dimensions.", "with the guest never resting on a host atom's site": {"lowest such form over the lowest of all, eV": {"r²SCAN": 0.64, "PBEsol": 1.51, "RPBE": 1.22, "optB86b-vdW": 1.04}, "migration barrier from that form, eV": {"r²SCAN": 1.29, "PBEsol": 1.18, "RPBE": 1.16, "optB86b-vdW": 1.22}}, "agreement": "r²SCAN, PBEsol, RPBE and optB86b-vdW put the migration barrier from 1.93 to 2.69 eV, a spread of 39% of r²SCAN's value."}, "rates": {"about": "Each is log₁₀ of a rate in s⁻¹, as ν exp(−E/kT) with that functional's energy. ν is 7.4 THz, the frequency in a sine-shaped well of the limiting hop's r²SCAN height, length and mass. That leaves out the entropy and the number of equivalent hops, which can add two or more decades, and an error of 0.1 eV is 0.75 decades at 400 °C.", "one interstitial's passages over the highest saddle": {"100 °C": {"r²SCAN": -13.2, "PBEsol": -23.5, "RPBE": -19.3, "optB86b-vdW": -17.6}, "400 °C": {"r²SCAN": -1.6, "PBEsol": -7.3, "RPBE": -5.0, "optB86b-vdW": -4.0}, "800 °C": {"r²SCAN": 3.8, "PBEsol": 0.2, "RPBE": 1.7, "optB86b-vdW": 2.3}}}, "the lowest form, in r²SCAN": {"form": "The guest is on a site of C, 0.23 Å from its centre. An atom of C (2.1 Å from the guest) lies off the sites, 1.49 Å from an atom of C.", "guest's nearest atoms' distances, Å": {"C": [2.12], "Ti": [2.34, 2.35, 2.47, 2.49, 2.53, 2.54]}, "guest's Bader charge, e": 1.23, "guest's Bader volume, Å³": 6.6, "guest's moment, μB": 0.0, "relaxation volume, Å³": 19.1, "atoms around the guest (x y z from it, Å)": "C 1.16 -1.35 -1.14; Ti -2.33 0.10 -0.14; Ti 0.17 0.10 2.35; Ti -0.01 -2.47 0.04; Ti 0.17 2.48 -0.15; Ti 0.22 0.15 -2.52; Ti 2.53 0.15 -0.19; C -1.99 0.09 2.01; C -2.03 -2.07 -0.12; C 0.15 -2.07 2.06; C 0.29 -2.03 -2.15; C 2.17 -2.03 -0.27; C -2.00 2.24 -0.14; C -1.98 0.08 -2.27; C 0.16 2.24 2.02; C 2.30 0.08 2.00; C 0.17 2.25 -2.30; C 2.32 2.25 -0.15; C 2.43 0.15 -2.41"}, "the highest saddle, in r²SCAN": {"on a hop in which": "the guest moves 2.14 Å", "guest's nearest atoms' distances, Å": {"C": [1.87, 1.87], "Ti": [2.08, 2.08]}, "guest's Bader charge, e": 1.55, "guest's Bader volume, Å³": 4.1, "guest's moment, μB": 0.0, "relaxation volume, Å³": 20.1, "atoms around the guest (x y z from it, Å)": "C -1.33 0.00 1.32; C 1.32 0.00 -1.33; Ti 1.47 0.00 1.47; Ti -1.47 0.00 -1.47; C 1.09 2.07 1.09; C 1.09 -2.07 1.09; C -1.10 -2.07 -1.10; C -1.10 2.07 -1.10; Ti -1.13 2.14 1.13; Ti -1.13 -2.14 1.12; Ti 1.12 -2.14 -1.13; Ti 1.13 2.14 -1.13; Ti 3.32 0.00 -1.11"}, "path": {"about": "Energies here are r²SCAN's with the quicker settings, over form A, which is the lowest with the final ones. These hops can be repeated without end, and each round advances the guest by 1.53 Å along [1 -1 0] on average.", "forms": {"A": {"energy, eV": 0.0, "form": "The guest is on a site of C, 0.23 Å from its centre. An atom of C (2.1 Å from the guest) lies off the sites, 1.49 Å from an atom of C."}, "B": {"energy, eV": 0.62, "form": "The guest lies off the sites, 1.85 Å from the nearest."}}, "hops": [{"from": "B", "to": "B", "in which": "the guest moves 2.14 Å", "top, eV": 1.87}]}, "run_times": ["r²SCAN relaxation of the perfect supercell, in our DFT code (128 atoms): 61 s on 16 vCPUs (AMD EPYC).", "r²SCAN single points at the full cutoff, on the fine mesh with a search for lower electronic states, and on the coarse mesh, in our DFT code, 4 runs (128 to 129 atoms): 287 to 887 s each on 32 vCPUs (AMD EPYC, Intel Xeon).", "single points in PBEsol, RPBE, optB86b-vdW, in our DFT code, 2 runs (128 to 129 atoms): 114 to 300 s each on 8 vCPUs (AMD EPYC).", "relaxations of a reference crystal or molecule in each functional, in our DFT code, 8 runs (2 to 8 atoms): 4 to 13 s each on 8 vCPUs (AMD EPYC).", "a search for forms and paths with the learned potential PET-OMat-S 1.0, which only proposes structures (129 atoms): 896 s on 8 vCPUs (Intel Xeon).", "a stretch of the search for the lowest path, which is many r²SCAN relaxations and elastic bands, in our DFT code (129 atoms): 1,228 s on 16 vCPUs (Intel Xeon)."]}